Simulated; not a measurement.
{"property": "how strain changes a point defect's energies", "host": "monoclinic HfO2", "formula": "HfO2", "defect": "N on a site of O paired with Y on a site of Hf", "symbol": "N_O–Y_Hf", "method": "Plane-wave PAW DFT, in a supercell of 144 sites with one k-point away from Γ, Gaussian smearing of 0.01 eV and no symmetry, at 0 K and without vibrations, dispersion or spin–orbit coupling. Each charge starts from its own lowest site, structure and spin, which a search of many sites, rebonded shapes and random moves had found in r²SCAN and HSE06, without strain and with an older build. HSE06 relaxed the atoms to 0.005 eV/Å without strain, and to 0.01 at each strain of the series. DD-r²SCAN and r²SCAN each moved the atoms again, without strain. Each method has its own lattice and elastic constants, and its cutoff's middle is 510 eV in HSE06, 570 eV in DD-r²SCAN and 570 eV in r²SCAN. DD-r²SCAN is a dielectric-dependent global hybrid on r²SCAN, whose 22.0% of exact exchange is the inverse of r²SCAN's optical permittivity. Each relaxed cell was searched for lower electronic states, with an open shell's net spin held. A strained one starts from the unstrained structure and magnetic order, so another form may come lower under strain. Dipoles come from the stress less the perfect supercell's, averaged over the defect's own symmetry. Charged formation energies have Kumagai and Oba's correction, with r²SCAN's static permittivity and its slope in the strain. Their dipoles take the band edge's own slope, in place of the program's estimated offset.", "known_error": "Against measurements, and as a share of their mean size, HSE06 missed the volumes of 12 dopants in Si, Ge, GaAs and diamond by 20% on average, the pressure shifts of 16 levels in Si, Ge, GaAs and InP by 19%, and the traceless dipoles of 6 defects in Si and diamond by 26%, with every clear sign right. Most of those levels' shifts are largely the band's own. No other host was checked, and so no oxide or nitride.", "definitions": "Strain and stress are positive in tension. The conventional cell's a lies along x and its b in the plane of x and y, and tensors are listed as xx, yy, zz, yz, xz and xy. The elastic dipole is minus the formation energy's slope in the strain, with the atoms' chemical potentials fixed. The relaxation volume is that energy's slope in the pressure, where 1 Å³ is 6.24 meV/GPa. It's the crystal's change of volume at a fixed number of sites. An atom's listed neighbours are only its nearest, and may leave out bonds that are over about a tenth longer. A charged defect's values depend on where its electrons go, and have the Fermi level tied to the valence band's top unless they name the conduction band. Where a strain splits either edge, dipoles and slopes take its mean, while the series takes the highest valence state and the lowest conduction one. Under biaxial strain the crystal is a film on the named plane with a free face, and under uniaxial stress a bar along the named direction with free sides, both by linear elasticity. The values hold only for the printed form and its copies under the host's symmetry. Any form on an unlike site or along an unlike bond wasn't strained, though it can lie close in energy and have slopes of the other sign.", "notes": ["By the search it can also take the charge -2, +1, +2 and +5, at which it wasn't strained.", "All the methods share a supercell and k-point that needn't have the host's symmetry. Where an unpaired electron has nearly equal orbitals to choose from, that can pick one or turn the dipole."], "host_crystal": {"space_group": "P2_1/c", "a_b_c_Å": {"HSE06": [5.127, 5.174, 5.302], "DD-r²SCAN": [5.102, 5.164, 5.274], "r²SCAN": [5.113, 5.182, 5.295]}, "β_in_HSE06_degrees": 99.6, "volume_per_atom_Å3": {"HSE06": 11.56, "DD-r²SCAN": 11.42, "r²SCAN": 11.53}, "bulk_modulus_GPa": {"HSE06": 209, "DD-r²SCAN": 202, "r²SCAN": 195}, "elastic_constants_in_HSE06_GPa": {"C11": 358, "C12": 180, "C13": 107, "C15": 45, "C22": 421, "C23": 174, "C25": -9, "C33": 305, "C35": 2, "C44": 97, "C46": -11, "C55": 101, "C66": 141}, "band_gap_eV": {"HSE06": 5.72, "DD-r²SCAN": 6.59, "r²SCAN": 4.59}, "gap_under_pressure_meV_per_GPa": {"HSE06": 0.4, "DD-r²SCAN": 7.8, "r²SCAN": 5.4}, "dipole_to_add_per_unit_charge_for_the_conduction_band_in_HSE06_eV": [0.9, 1.7, -2.1, 0.0, -2.7, 0.0]}, "states": [{"charge": 4, "net_spin_μB": 0, "structure_in_HSE06": {"point_group_within_0.1_Å": "1", "in_words": "One Y has 6 O at 2.10 to 2.33 Å, and lies 0.29 Å from a site of Hf, which in the perfect crystal has 7 neighbours at a mean 2.15 Å. One N lies between the sites, with 2 O at 1.23 to 1.26 Å. One O has 1 N at 1.23 Å, 1 Hf at 2.30 Å and 1 Y at 2.33 Å, and lies 0.74 Å from a site of O, which in the perfect crystal has 3 neighbours at a mean 2.08 Å. A site of O, which in the perfect crystal has 3 neighbours at a mean 2.08 Å, is empty, with 2 Hf at 2.30 to 2.35 Å and 1 Y at 2.31 Å from its middle. The host's other largest moves are O by 0.53 Å, Hf by 0.41 Å, O by 0.35 Å and Hf by 0.30 Å.", "nearest_atoms_Å": ["Y -0.78 1.42 -0.71", "O 0.56 -0.48 -0.66", "N 0.19 -1.41 0.06", "O 0.78 -2.48 -0.24", "O -1.48 2.75 -2.17", "O 1.17 2.16 -0.24", "O -1.87 2.77 0.59", "O -2.09 0.01 0.47", "O -1.67 0.05 -2.31", "Hf -1.29 -1.20 2.06", "Hf 2.60 -1.40 -1.21", "Hf 2.04 1.70 1.57", "O -0.30 -0.17 3.56"]}, "Bader_charges_and_volumes_in_HSE06": "Y +2.25 e and 12.3 Å³; N +0.56 e and 7.2 Å³; O -0.70 e and 10.7 Å³; the perfect host's Hf +2.77 e and 9.8 Å³; the perfect host's O -1.39 e and 12.5 Å³", "elastic_dipole_eV": {"HSE06": [19.8, 24.8, 26.9, -3.3, 5.3, 6.5], "DD-r²SCAN": [19.0, 26.0, 24.5, -3.3, 5.6, 6.4], "r²SCAN": [19.2, 25.5, 23.9, -3.0, 5.3, 6.2]}, "relaxation_volume_Å3": {"HSE06": 17.5, "DD-r²SCAN": 16.5, "r²SCAN": 17.1}, "relaxation_volume_with_the_Fermi_level_at_the_conduction_band_Å3": {"HSE06": 17.8, "DD-r²SCAN": 21.5, "r²SCAN": 20.6}, "slopes_of_the_formation_energy": {"meV_per_%_of_biaxial_strain": {"(0 0 1)": {"HSE06": -180, "DD-r²SCAN": -199, "r²SCAN": -203}}, "meV_per_%_of_strain_under_uniaxial_stress": {"[1 0 0]": {"HSE06": -43, "DD-r²SCAN": -39, "r²SCAN": -43}}}}, {"charge": 3, "net_spin_μB": 1, "structure_in_HSE06": {"point_group_within_0.04_Å": "1", "in_words": "One Y has 6 O at 2.10 to 2.29 Å, and lies 0.25 Å from a site of Hf, which in the perfect crystal has 7 neighbours at a mean 2.15 Å. One N lies between the sites, with 2 O at 1.33 to 1.36 Å. A site of O, which in the perfect crystal has 3 neighbours at a mean 2.08 Å, is empty, with 2 Hf at 2.26 to 2.34 Å and 1 Y at 2.31 Å from its middle. The host's other largest moves are O by 0.51 Å, O by 0.40 Å, O by 0.38 Å and Hf by 0.31 Å. The largest moments, in μB, are 0.57 on N, 0.17 on O and 0.13 on O.", "nearest_atoms_Å": ["Y -0.60 1.18 -0.93", "N 0.40 -1.48 -0.16", "O 0.65 -0.72 -1.22", "O 0.94 -2.70 -0.41", "O -1.30 2.56 -2.35", "O 1.32 1.99 -0.42", "O -1.68 2.57 0.39", "Hf -1.09 -1.37 1.82", "O -1.96 -0.17 0.27", "O -1.60 -0.12 -2.53", "Hf 2.20 1.51 1.37", "O -0.11 -0.34 3.35", "Hf 2.67 -1.60 -1.36"]}, "Bader_charges_and_volumes_in_HSE06": "Y +2.26 e and 12.3 Å³; N +0.19 e and 9.0 Å³", "elastic_dipole_eV": {"HSE06": [17.0, 15.1, 19.7, -1.3, 4.4, 5.0], "DD-r²SCAN": [17.4, 16.2, 19.1, -1.2, 4.4, 5.0], "r²SCAN": [17.5, 16.2, 19.0, -1.2, 4.1, 4.7]}, "relaxation_volume_Å3": {"HSE06": 13.3, "DD-r²SCAN": 13.6, "r²SCAN": 14.2}, "relaxation_volume_with_the_Fermi_level_at_the_conduction_band_Å3": {"HSE06": 13.4, "DD-r²SCAN": 17.4, "r²SCAN": 16.8}, "slopes_of_the_formation_energy": {"meV_per_%_of_biaxial_strain": {"(0 0 1)": {"HSE06": -126, "DD-r²SCAN": -140, "r²SCAN": -143}}, "meV_per_%_of_strain_under_uniaxial_stress": {"[1 0 0]": {"HSE06": -66, "DD-r²SCAN": -73, "r²SCAN": -73}}}}], "levels": [{"transition": "(+4/+3)", "notes": ["In r²SCAN it lies outside the gap."], "above_the_valence_band_eV": {"HSE06": 0.7, "DD-r²SCAN": 0.89, "r²SCAN": -0.02}, "growth_of_its_distance_from_the_valence_band_meV_per_GPa": {"HSE06": -27, "DD-r²SCAN": -18, "r²SCAN": -18}, "growth_of_its_distance_from_the_conduction_band_meV_per_GPa": {"HSE06": 27, "DD-r²SCAN": 26, "r²SCAN": 24}}], "agreement_of_the_methods": "Each of the defect's volumes and slopes has 3 methods. Of the 10 that aren't close to zero, they agree on every sign, and their range is a median 12% of the largest size. They agree on the order of the charges' volumes.", "series_in_HSE06": {"hydrostatic_pressure": {"volume_change_%": [-1.5, 0.0, 1.5], "pressure_GPa": [3.05, 0.0, -3.16], "band_gap_eV": [5.732, 5.718, 5.723], "charge_+4": {"change_in_formation_energy_meV": [320, 0, -366], "the_same_at_the_conduction_band_meV": [375, 0, -347], "mean_distance_from_Y_to_its_6_nearest_O_Å": [2.201, 2.211, 2.223], "mean_distance_from_N_to_its_2_nearest_O_Å": [1.245, 1.245, 1.244]}, "charge_+3": {"change_in_formation_energy_meV": [253, 0, -271], "the_same_at_the_conduction_band_meV": [294, 0, -257], "mean_distance_from_Y_to_its_6_nearest_O_Å": [2.205, 2.216, 2.228], "mean_distance_from_N_to_its_2_nearest_O_Å": [1.343, 1.344, 1.346]}, "(+4/+3)_above_the_valence_band_eV": [0.635, 0.702, 0.797]}, "biaxial_strain_on_(0 0 1)": {"strain_%": [-2.0, -1.0, 0.0, 1.0, 2.0], "stress_GPa": [-8.91, -4.41, 0.0, 4.24, 8.28], "volume_change_per_unit_strain": 1.08, "band_gap_eV": [5.882, 5.782, 5.718, 5.67, 5.63], "rise_of_the_valence_top_beyond_its_mean_slope_meV": [-37, -8, 0, -7, -28], "charge_+4": {"change_in_formation_energy_meV": [139, 128, 0, -213, -497], "the_same_at_the_conduction_band_meV": [794, 383, 0, -407, -850], "mean_distance_from_Y_to_its_6_nearest_O_Å": [2.189, 2.199, 2.211, 2.224, 2.238], "mean_distance_from_N_to_its_2_nearest_O_Å": [1.243, 1.244, 1.245, 1.246, 1.247]}, "charge_+3": {"change_in_formation_energy_meV": [96, 87, 0, -144, -339], "the_same_at_the_conduction_band_meV": [587, 278, 0, -289, -604], "mean_distance_from_Y_to_its_6_nearest_O_Å": [2.195, 2.205, 2.216, 2.227, 2.239], "mean_distance_from_N_to_its_2_nearest_O_Å": [1.341, 1.343, 1.344, 1.345, 1.346]}, "(+4/+3)_above_the_valence_band_eV": [0.659, 0.661, 0.702, 0.771, 0.86]}, "uniaxial_stress_along_[1 0 0]": {"strain_%": [-1.0, 0.0, 1.0], "stress_GPa": [-2.48, 0.0, 2.59], "volume_change_per_unit_strain": 0.49, "band_gap_eV": [5.737, 5.718, 5.7], "charge_+4": {"change_in_formation_energy_meV": [40, 0, -57], "the_same_at_the_conduction_band_meV": [115, 0, -130], "mean_distance_from_Y_to_its_6_nearest_O_Å": [2.207, 2.211, 2.216], "mean_distance_from_N_to_its_2_nearest_O_Å": [1.245, 1.245, 1.245]}, "charge_+3": {"change_in_formation_energy_meV": [65, 0, -73], "the_same_at_the_conduction_band_meV": [121, 0, -128], "mean_distance_from_Y_to_its_6_nearest_O_Å": [2.212, 2.216, 2.22], "mean_distance_from_N_to_its_2_nearest_O_Å": [1.344, 1.344, 1.344]}, "(+4/+3)_above_the_valence_band_eV": [0.727, 0.702, 0.687]}}, "run_times": ["HSE06 relaxation and search for lower states of the perfect supercell, in the DFT code (144 atoms): 42 s on one H200.", "HSE06 relaxation and search for lower states, in the DFT code, 2 runs (144 atoms): 40 to 47 s each on one H100.", "HSE06 relaxations and searches for lower states under strain of the perfect supercell, in the DFT code, 2 runs (144 atoms): 76 to 92 s each on one H200.", "HSE06 relaxations and searches for lower states under strain of the perfect supercell, in the DFT code (144 atoms): 138 s on one H100.", "HSE06 relaxations and searches for lower states under strain, in the DFT code, 2 runs (144 atoms): 247 to 307 s each on one H100.", "DD-r²SCAN relaxation and search for lower states of the perfect supercell, in the DFT code (144 atoms): 56 s on one H200.", "DD-r²SCAN relaxation and search for lower states, in the DFT code, 2 runs (144 atoms): 55 to 64 s each on one H100.", "r²SCAN relaxation and search for lower states of the perfect supercell, in the DFT code (144 atoms): 178 s on 16 vCPUs (AMD EPYC).", "r²SCAN relaxation and search for lower states, in the DFT code, 2 runs (144 atoms): 325 to 482 s each on 16 vCPUs (AMD EPYC 9755)."]}